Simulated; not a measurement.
{"property": "ideal tensile strength", "host": "BaZrO3", "host_structure": "cubic perovskite", "load": "tension along [1 1 1]", "series": ["Ideal strengths of cubic perovskite BaZrO3", "The ideal strength of cubic perovskite crystals in tension along [1 1 1]"], "definition": "The crystal is stretched along [1 1 1], which is z, with its atoms and the other five stresses relaxed. The x axis is along [1 -1 0]. The ideal strength is the first peak of the true stress against the engineering strain, along a path that keeps the cell's periodicity and the symmetry that the load leaves. It is an upper bound for a crystal with no defects, and real ones usually fail far below it.", "method": "r²SCAN, PBEsol and RPBE each relaxed the crystal and followed its own path, in VASP 6.6.1 (a patched build), in a cell of 5 atoms with 256 k-points and Gaussian smearing of 0.07 eV. All values are from plane waves to 600 eV and the PAW datasets Ba_sv_GW, Zr_sv_GW and O_GW_new. Stresses were corrected for the basis's Pulay stress. An optimiser of ours relaxed whatever the load's symmetry leaves free, until what was left should change the stress by about 1% or 0.02 GPa, though a point, even the peak, can be some 6% high where the crystal is about to give way. The highest point was then nudged, within that symmetry, and relaxed again more tightly. A fall of under 2% or 0.03 GPa isn't counted as a peak. The peak is the highest calculated point, so its strain can be off by half a step, and its stress can be about 2% low. HSE06 is a single point at r²SCAN's peak, on 54 k-points. Its stress is the slope of its energy along that path, with r²SCAN's change to the finer mesh added, so it only estimates its own peak. The runs had no spin, and at the highest stress a start from parallel moments found no lower state. r²SCAN's path was tested near its highest stress, and further back if it was unstable there. The test took the phonons by finite displacements (Phonopy), at the 4 wavevectors of a supercell of 20 atoms with 27 k-points, and long waves in every direction from the elastic constants under that stress. It misses instabilities at other wavevectors, and any that has healed by that strain. Wavevectors are in the conventional cell's reciprocal vectors. A long wave's stiffness isn't given where a phonon at Γ is imaginary. Gaps are those on the k-mesh. There is no spin–orbit coupling, zero-point motion or temperature.", "known_errors": "On the cases calculated so far, the main method missed its check against published measurements, most of them taken from abstracts or at second hand: the limit in tension should be at least the strength of the best whiskers, nanowires and sheets, and was 2.4 times that at the median of 31 axes. But it was over 10% below in 5, mostly fcc metals along [1 1 0], whose measurements are themselves doubtful. Over all, the order was right in 84% of the pairs whose measurements differ by over 30%. In a sample of cases, a finer k-mesh with less smearing moved most peaks by under 1%, but several metals' by up to 7%. Where a curve pauses, the mesh can also decide whether that pause counts as the first peak, and so change the value severalfold. Single points in a second code, our DFT code, on the same structures gave most peak stresses within 2%, and all over 1 GPa within 6%. Where PBEsol's peak was estimated in the same way as HSE06's, as a test, it missed that functional's own by 1% at the median, but by over 10% in a few cases.", "peak_stress_GPa": {"r2SCAN": 55.7, "PBEsol": 53.3, "RPBE": 47.1, "HSE06": 59.6}, "agreement": "The methods span 12.5 GPa, or 23% of their mean size.", "strain_at_the_peak_percent": {"r2SCAN": 52.5, "PBEsol": 50.0, "RPBE": 50.0}, "how_the_path_ends": {"r2SCAN, PBEsol and RPBE": "The stress passes through a smooth peak."}, "earlier_instability": "In r²SCAN the path becomes unstable at about 6.9% strain and 14.3 GPa, which is 26% of its highest stress, by a soft phonon at Γ. Beyond that the crystal would leave this path. It may fail there, or turn into a less symmetric form that carries more, which wasn't followed.", "peak_stress_over_modulus_under_this_load_r2SCAN": 0.242, "unstrained_crystal": {"space_group": "Pm-3m (221)", "conventional_cell_to_which_the_indices_refer": {"r2SCAN": {"a_ang": 4.205}, "PBEsol": {"a_ang": 4.182}, "RPBE": {"a_ang": 4.261}}, "modulus_under_this_load_from_the_elastic_constants_r2SCAN_GPa": 230, "the_same_from_a_parabola_through_the_path's_first_three_points_r2SCAN_GPa": 231, "structure_r2SCAN": {"cell_ang": [[2.974, 1.717, 2.428], [-2.974, 1.717, 2.428], [0.0, -3.434, 2.428]], "atoms_ang": ["Ba 0.000 0.000 0.000", "Zr 0.000 0.000 3.642", "O 0.000 1.717 2.428", "O -1.487 -0.858 2.428", "O 1.487 -0.858 2.428"]}}, "path_r2SCAN": {"columns": ["strain_percent", "stress_GPa", "energy_meV_per_atom", "volume_change_percent", "strain_along_x_percent", "strain_along_y_percent", "the_Ba–O_bond_that_stretches_most_ang", "gap_eV"], "rows": ["0.0 | 0.0 | 0.0 | 0.0 | 0.0 | 0.0 | 2.974 | 3.72", "1.0 | 2.27 | 1.1 | 0.5 | -0.3 | -0.3 | 2.991 | 3.67", "2.5 | 5.53 | 6.4 | 1.2 | -0.7 | -0.7 | 3.017 | 3.58", "5.0 | 10.7 | 25.0 | 2.4 | -1.3 | -1.3 | 3.062 | 3.39", "7.5 | 15.5 | 54.5 | 3.5 | -1.9 | -1.9 | 3.107 | 3.19", "10.0 | 19.9 | 93.8 | 4.8 | -2.4 | -2.4 | 3.153 | 2.98", "12.5 | 24.0 | 142.2 | 6.0 | -2.9 | -2.9 | 3.2 | 2.75", "15.0 | 27.9 | 198.7 | 7.2 | -3.4 | -3.4 | 3.247 | 2.53", "17.5 | 31.4 | 262.7 | 8.5 | -3.9 | -3.9 | 3.296 | 2.31", "20.0 | 34.7 | 333.3 | 9.9 | -4.3 | -4.3 | 3.345 | 2.09", "22.5 | 37.8 | 410.1 | 11.2 | -4.7 | -4.7 | 3.395 | 1.88", "25.0 | 40.6 | 492.5 | 12.7 | -5.1 | -5.1 | 3.445 | 1.67", "27.5 | 43.2 | 579.8 | 14.1 | -5.4 | -5.4 | 3.496 | 1.46", "30.0 | 45.5 | 671.6 | 15.7 | -5.7 | -5.7 | 3.548 | 1.27", "32.5 | 47.6 | 767.5 | 17.2 | -5.9 | -5.9 | 3.6 | 1.08", "35.0 | 49.4 | 866.9 | 18.9 | -6.2 | -6.2 | 3.652 | 0.9", "37.5 | 51.0 | 969.4 | 20.6 | -6.3 | -6.3 | 3.706 | 0.73", "40.0 | 52.4 | 1074.6 | 22.3 | -6.5 | -6.5 | 3.759 | 0.57", "42.5 | 53.6 | 1181.9 | 24.1 | -6.7 | -6.7 | 3.813 | 0.41", "45.0 | 54.5 | 1291.1 | 26.0 | -6.8 | -6.8 | 3.867 | 0.25", "47.5 | 55.2 | 1401.6 | 27.9 | -6.9 | -6.9 | 3.922 | 0.11", "50.0 | 55.5 | 1512.9 | 29.8 | -7.0 | -7.0 | 3.977 | 0.0", "52.5 | 55.7 | 1624.2 | 31.5 | -7.1 | -7.1 | 4.031 | 0.0", "55.0 | 55.4 | 1735.4 | 33.3 | -7.3 | -7.3 | 4.086 | 0.0", "57.5 | 54.5 | 1845.0 | 34.9 | -7.4 | -7.4 | 4.141 | 0.0"]}, "tests_of_stability_r2SCAN": {"columns": ["strain_percent", "lowest_phonon", "stiffness_of_the_softest_long_wave_GPa"], "rows": ["5.0 | 1.66 THz at Γ | 85.4", "7.5 | 0.93i THz at Γ | –", "10.0 | 2.36i THz at Γ | –", "17.5 | 6.13i THz at Γ | –", "27.5 | 10.29i THz at Γ | –", "42.5 | 15.49i THz at Γ | –"]}, "path_PBEsol_strain_percent_and_stress_GPa": "0.0 0.0; 1.0 2.15; 2.5 5.24; 5.0 10.1; 7.5 14.7; 10.0 18.9; 12.5 22.9; 15.0 26.5; 17.5 30.0; 20.0 33.2; 22.5 36.2; 25.0 38.9; 27.5 41.5; 30.0 43.8; 32.5 45.9; 35.0 47.8; 37.5 49.4; 40.0 50.8; 42.5 51.9; 45.0 52.6; 47.5 53.3; 50.0 53.3; 52.5 52.7; 55.0 52.4; 57.5 52.0", "path_RPBE_strain_percent_and_stress_GPa": "0.0 -0.01; 1.0 2.01; 2.5 4.89; 5.0 9.46; 7.5 13.7; 10.0 17.6; 12.5 21.2; 15.0 24.5; 17.5 27.6; 20.0 30.4; 22.5 33.1; 25.0 35.5; 27.5 37.6; 30.0 39.6; 32.5 41.3; 35.0 42.8; 37.5 44.1; 40.0 45.2; 42.5 46.0; 45.0 46.6; 47.5 46.9; 50.0 47.1; 52.5 47.0; 55.0 46.3; 57.5 45.6", "at_the_highest_stress_r2SCAN": {"space_group": "R-3m (166)", "stresses_xx_yy_zz_yz_xz_xy_GPa_tension_positive": [-0.02, -0.02, 55.7, 0.0, 0.0, 0.0], "bonds_in_the_cell_with_their_lengths_unstrained_and_here_ang": ["6 Ba–O: 2.97 to 4.03", "6 Zr–O: 2.10 to 2.44", "6 Ba–O: 2.97 to 2.76"], "structure": {"cell_ang": [[2.761, 1.594, 3.703], [-2.761, 1.594, 3.703], [0.0, -3.189, 3.703]], "atoms_ang": ["Ba 0.000 0.000 0.000", "Zr 0.000 0.000 5.554", "O 0.000 1.594 3.703", "O -1.381 -0.797 3.703", "O 1.381 -0.797 3.703"]}}, "gaps_there_on_HSE06's_mesh_eV": {"HSE06": 0.54, "r2SCAN": 0.0}, "run_times": ["r²SCAN relaxation of the crystal, in VASP (5 atoms): 113 s on 16 vCPUs (AMD EPYC).", "r²SCAN relaxations along the path, in VASP (5 atoms): 642 s on 16 vCPUs (Intel Xeon).", "r²SCAN single point at the peak, and a trial of moments, in VASP (5 atoms): 112 s on 16 vCPUs (AMD EPYC).", "HSE06 single point at the peak, in VASP (5 atoms): 432 s on 32 vCPUs (AMD EPYC).", "r²SCAN single point at the peak, in VASP (5 atoms): 26 s on 16 vCPUs (AMD EPYC).", "r²SCAN phonons and stiffness of the unstrained crystal, in VASP (20 atoms): 229 s on 32 vCPUs (AMD EPYC).", "r²SCAN phonons and stiffness of the strained crystal, in VASP, 6 runs (20 atoms): 439 to 563 s each on 32 vCPUs (AMD EPYC, Intel Xeon).", "PBEsol relaxation of the crystal, in VASP (5 atoms): 33 s on 16 vCPUs (AMD EPYC).", "PBEsol relaxations along the path, in VASP (5 atoms): 315 s on 16 vCPUs (Intel Xeon).", "RPBE relaxation of the crystal, in VASP (5 atoms): 22 s on 16 vCPUs (Intel Xeon).", "RPBE relaxations along the path, in VASP (5 atoms): 356 s on 16 vCPUs (Intel Xeon)."]}